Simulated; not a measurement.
{"formula": "Ti10PdSb5", "space_group": "I422", "property": "orbital make-up of the electronic states", "method": {"name": "r²SCAN, with Löwdin's projections of the states", "program": "our DFT code", "known_error": "In our tests on 61 crystals, our DFT code and VASP agreed within 0.05 eV on a centre and 1 point on a share nine times in ten, but another choice of orbitals often changes a share by 10 to 60% of itself, and typically moves a centre by 0.1 eV, or by 0.3 for an early metal's d and 0.7 for a metal's p."}, "notes": ["Our DFT code projects the states on free atoms' orbitals, made orthogonal by Löwdin's method, and our own script averages over energy, so counts and shares are approximate.", "A shell's centre is the mean energy of the middle 80% of its filled states, over all its element's atoms, and its marks are the means around their 10% and 90% points. Its count includes its share of the bonds, so a formally empty shell has one too.", "Energies are from the Fermi level, and states are counted down to −12 eV, or −17 for Ti 3d, Sb 5s and Sb 5p. A shell may have gaps between its marks, so its centre is a mean and needn't be a level. Weight in a distant band can pull a mark far out, and the centre too.", "Densities of states are of both spins, and are converged to about 5%, except beside narrow peaks and in dips. Those at the Fermi level are averaged over about 0.1 eV, so beside a steep edge they take in its tail.", "The rest of the states lies in shells that aren't named, such as most elements' outer s, or in no orbital, as between the atoms. Most metals' empty p shells aren't projected on, so their neighbours' counts and shares take in part of that weight.", "These states are calculated without spin–orbit coupling, which would split Sb 5p."], "structure": {"cell": {"a": 10.493, "c": 5.266}, "sites": [["Ti", "4c", 0, 0.5, 0], ["Ti", "16k", 0.0766, 0.2244, 0.2478], ["Pd", "2a", 0, 0, 0], ["Sb", "2b", 0, 0, 0.5], ["Sb", "8j", 0.1635, 0.6635, 0.25]], "relaxed_in": "r²SCAN", "starting_structure": "a guess, made by putting other elements into another crystal's structure, and relaxing or resizing it with learned potentials"}, "values": {"filled_shells": {"Ti 3d": {"electrons_per_atom": 3.0, "centre_eV": -1.44, "lower_mark_eV": -4.5, "upper_mark_eV": -0.3}, "Pd 4d": {"electrons_per_atom": 9.2, "centre_eV": -3.81, "lower_mark_eV": -5.1, "upper_mark_eV": -2.4}, "Sb 5s": {"electrons_per_atom": 1.5, "centre_eV": -10.53, "lower_mark_eV": -11.3, "upper_mark_eV": -7.9}, "Sb 5p": {"electrons_per_atom": 3.8, "centre_eV": -3.9, "lower_mark_eV": -5.7, "upper_mark_eV": -2.3}}, "states_at_the_fermi_level_per_eV_per_atom": 0.6, "mean_states_per_eV_per_atom_in_ranges_from_the_fermi_level": {"−1.5 to 0 eV": 1.02, "−0.3 to 0 eV": 0.71, "0 to 0.3 eV": 0.71, "0 to 1.5 eV": 0.94}, "shares_at_the_fermi_level_percent": {"Ti 3d": 87, "Sb 5p": 3, "Pd 4d": 2, "the rest": 7}, "states_at_the_fermi_level_per_eV_per_atom_of_its_element": {"Ti 3d": 0.84, "Pd 4d": 0.23, "Sb 5s": 0.008, "Sb 5p": 0.057}}, "ground_state": {"method": "r²SCAN", "program": "our DFT code", "energy_above_hull_meV_per_atom": 0, "magnetic_order": "none"}, "notes_on_the_results": {"notes": ["Within 1.5 eV of the Fermi level the density of states, per eV and atom and averaged over about 0.1 eV, is highest (1.76) at −0.75 eV. It stays above half of that from −0.97 to −0.23 eV. Within 1.5 eV of the Fermi level it is lowest (0.25) at the lower end of that range."]}, "run_times": {"this_property": ["Our DFT code, r²SCAN single point with density of states (16 atoms, 8×8×8 k-mesh, 14×14×14 k-mesh for the density of states): 2.2 min on 16 vCPUs (AMD EPYC)."]}}